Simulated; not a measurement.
{"series": "Adsorption of single atoms on bare amorphous InGaZnO₄", "what_changes": "the element", "about": "These values are gathered from the members' own records, and the series may have further members that aren't given here. A pair of members is compared in the methods that have both. The methods disagree on it if two put it in opposite orders, each by more than any stated margin, and it's otherwise too close to tell if one is within that margin. Signs are counted likewise. A percentage is null where the mean size is within the margin. Agreement between methods doesn't show that they're right.", "quantities": [{"quantity": "adsorption energy, in eV", "methods_and_checks": ["Plane-wave PAW DFT, with one adsorbate in a periodic slab's cell. A learned potential proposed the poses, r²SCAN+rVV10 relaxed the best, and the other functionals took its lowest structure, which they relaxed again on metals and left as it was elsewhere, so another form may be lower in them. Each value is for the lowest structure found in which the adsorbate stays whole, counted from the clean slab and the free adsorbate, and is negative for binding. A member that reacted in every start, or in effect in its lowest structure, is missing. Reactions weren't searched for and no barrier was calculated, so a member with no remark on a lower product may be only metastable too. Members can also differ in their cell, as each one's coverage shows, and unlike surfaces in their slab's thickness and in how fully they're ended."], "members": [{"member": "H", "note": "0.9 per nm²; H bonded to the surface's O at 0.98 Å; on a denser k-mesh than usual; this state may have a partly filled band, so its energy may depend more than usual on the coverage; its class is unchecked against measurements; its own record has a doubt", "r²SCAN+rVV10": -2.91, "rev-vdW-DF2": -3.16, "RPBE-D3": -2.88}, {"member": "N", "note": "0.9 per nm²; N bonded to the surface's In at 2.10 Å, with 1 In–O bond of the slab opened, reaching below the outermost atoms; its class is unchecked against measurements", "r²SCAN+rVV10": -2.28, "rev-vdW-DF2": -2.71, "RPBE-D3": -2.67, "HSE06-D3": -2.39, "ωB97M-V": -2.22}, {"member": "O", "note": "0.9 per nm²; O bonded to the surface's In at 2.05 Å, with 1 In–O bond of the slab opened, reaching below the outermost atoms; its class is unchecked against measurements", "r²SCAN+rVV10": -2.41, "rev-vdW-DF2": -2.78, "RPBE-D3": -2.51, "HSE06-D3": -2.22, "ωB97M-V": -2.33}, {"member": "F", "note": "0.9 per nm²; F bonded to the surface's Ga at 1.80 Å, reaching below the outermost atoms; its class is unchecked against measurements", "r²SCAN+rVV10": -2.83, "rev-vdW-DF2": -2.81, "RPBE-D3": -2.49, "HSE06-D3": -2.43, "ωB97M-V": -2.38}, {"member": "Cl", "note": "0.9 per nm²; Cl bonded to the surface's Zn at 2.30 Å; its class is unchecked against measurements; its own record has a doubt", "r²SCAN+rVV10": -2.04, "rev-vdW-DF2": -1.99, "RPBE-D3": -1.85, "HSE06-D3": -1.41}], "agreement": {"margin": 0.05, "all methods": {"on_each_member's_sign": {"agree": 5, "disagree": 0}, "on_each_pair's_order": {"agree": 7, "disagree": 2, "too_close_to_tell": 1}}, "rev-vdW-DF2 against r²SCAN+rVV10": {"on_each_member's_sign": {"agree": 5, "disagree": 0}, "on_each_pair's_order": {"agree": 9, "disagree": 0, "too_close_to_tell": 1}, "mean_difference": -0.196, "mean_absolute_difference_as_percent_of_the_mean_size": 9.0, "mean_absolute_difference_in_changes_between_members_as_percent_of_their_mean_size": 59.0}, "RPBE-D3 against r²SCAN+rVV10": {"on_each_member's_sign": {"agree": 5, "disagree": 0}, "on_each_pair's_order": {"agree": 7, "disagree": 2, "too_close_to_tell": 1}, "mean_difference": 0.014, "mean_absolute_difference_as_percent_of_the_mean_size": 8.4, "mean_absolute_difference_in_changes_between_members_as_percent_of_their_mean_size": 76.4}, "HSE06-D3 against r²SCAN+rVV10": {"on_each_member's_sign": {"agree": 4, "disagree": 0}, "on_each_pair's_order": {"agree": 4, "disagree": 1, "too_close_to_tell": 1}, "mean_difference": 0.277, "mean_absolute_difference_as_percent_of_the_mean_size": 13.9, "mean_absolute_difference_in_changes_between_members_as_percent_of_their_mean_size": 97.2}, "ωB97M-V against r²SCAN+rVV10": {"on_each_member's_sign": {"agree": 3, "disagree": 0}, "on_each_pair's_order": {"agree": 2, "disagree": 0, "too_close_to_tell": 1}, "mean_difference": 0.197, "mean_absolute_difference_as_percent_of_the_mean_size": 7.8, "mean_absolute_difference_in_changes_between_members_as_percent_of_their_mean_size": 70.9}}}]}